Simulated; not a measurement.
{"material": "6H SiC(0001)B on R-3m B₆P(0001)", "family": "junctions of semiconductors and insulators", "design": {"substrate": "B6P", "film": "SiC 6H", "fit": 1}, "method": "One abrupt interface between two stoichiometric slabs in vacuum, at 0 K, with the film strained to the substrate. Indices are on the axes of each space group's standard setting. Each crystal was relaxed beforehand in r²SCAN+rVV10 in VASP. The learned potential PET-MAD ranked its faces and endings, and with D3 chose the arrangement, and but for magnetic metals and some other magnets set the film's thinning and inner displacements and each slab's far face, which DFT holds as they are. r²SCAN+rVV10 in our DFT code (PAW, 480 eV, dipole correction) relaxed up to 6 Å on each side of the interface, and the same atoms of each slab alone, for up to three pairs of endings. The values are those of the pair with the highest work of separation less the cost of its two cuts, which is the potential's less what the bare slabs gain in DFT. Band edges are those of the unstrained bulk crystals in HSE06, plus any spin–orbit shift from r²SCAN in VASP, lined up by the atoms' potentials in each slab's middle, and followed to the interface along any field there.", "check_against_measurements": {"summary": "The valence offsets were compared with published measurements on 103 pairs, whatever face was measured, and the conduction offsets on 40, many of them derived from measured gaps. They were 0.91 and 0.93 eV off (root mean square). Half of the valence offsets were within 0.38 eV, but 19 missed by over 1 eV, and the worst by 3.9 eV. Sorted afterwards, those with a face that is said to be made neutral by a partly filled plane, or with a warning of a field, did no better than predicting no change, and those with a gap of over 6 eV were about 1.2 eV off. The work and the dipole are unchecked. About a fifth of the library was added after this comparison: most of its magnets, ordered alloys and semimetals, every crystal of over 24 atoms, and those with Pr, Nd or a noble gas.", "properties": {"valence offset": {"bar": "missed, with a mean error in a change of 0.92 eV, against a bar of 0.35 and 1.76 for predicting no change", "least_change_taken_as_resolved": "0.95 eV"}, "conduction offset": {"bar": "missed, with a mean error in a change of 0.70 eV, against a bar of 0.35 and 1.42 for predicting no change", "least_change_taken_as_resolved": "0.95 eV"}}}, "warnings": ["Nothing tests how far the two crystals would react in time, or whether this interface could be grown. Other faces, endings or oxygen contents can give very different values."], "caution": "Some of these results are doubtful; see the notes after them.", "substrate": {"formula": "B6P", "space_group": "R-3m", "lattice_lengths_A": [5.972, 5.972, 11.814], "face": "(0001)", "cells_in_the_ending": 1, "outer_planes_before_relaxing": "B₃, P at 0.5 Å, B₃ at 1.1 Å, B₃ at 1.7 Å", "on_the_relaxed_bare_face": "each element's outermost atom lies at a depth of 0.0 Å for B and 0.2 Å for P", "hse06_gap_eV": 3.2, "r2scan_rvv10_gap_without_spin_orbit_coupling_eV": 2.64, "spin_orbit_coupling_included": false, "bare_ionisation_energy_eV": 6.99, "bare_electron_affinity_eV": 3.79}, "film": {"formula": "SiC", "space_group": "P6_3mc (6H)", "lattice_lengths_A": [3.074, 3.074, 15.086], "face": "(0001)B", "cells_in_the_ending": 4, "outer_planes_before_relaxing": "C₃, Si₄ at 0.6 Å, C₄ at 2.5 Å", "on_the_relaxed_bare_face": "each element's outermost atom lies at a depth of 0.0 Å for C and 0.4 Å for Si", "note": "The lattice lengths are the unstrained crystal's, and the bare levels the strained film's.", "hse06_gap_eV": 2.91, "r2scan_rvv10_gap_without_spin_orbit_coupling_eV": 2.36, "spin_orbit_coupling_included": false, "bare_ionisation_energy_eV": 6.68, "bare_electron_affinity_eV": 3.77}, "fit": "4 cells of SiC(0001)B on 1 of B₆P(0001), with [2-1-10] along [11-20], in 30.9 Å² and 142 atoms; the film is strained by −2.9% and −2.9% in the plane and +0.7% along its normal", "values": {"valence_offset_eV": -0.06, "conduction_offset_eV": -0.35, "work_of_separation_J_per_m2": 5.99, "shortest_distance_across_A": 1.59, "interface_dipole_eV": -0.37, "alignment": "between types I and II, as the two valence edges are nearly level"}, "standard_errors": {"valence_offset_eV": 0.09, "conduction_offset_eV": 0.09, "interface_dipole_eV": 0.09}, "definitions": {"valence_offset_eV": "The film's valence edge less the substrate's.", "conduction_offset_eV": "The film's conduction edge less the substrate's.", "work_of_separation_J_per_m2": "The energy to part the interface into two relaxed slabs, with the film still strained.", "shortest_distance_across_A": "The shortest distance between an atom of the substrate and one of the film.", "interface_dipole_eV": "How far joining raises the film's levels against the substrate's, from where a common vacuum level puts them.", "standard_errors": "Rough allowances for tied endings, a field in a slab, charge in r²SCAN's bands or a semimetal's gap on the k-mesh. They aren't statistical, and leave out the method's own error."}, "search": ["the learned potential PET-MAD, with D3's dispersion, relaxed 48 placings of 3 pairs of endings, and has a work of separation of 5.97 J/m² for this one", "B₆P ends, before relaxing and in one cell of its face, in B₃, P at 0.5 Å, B₃ at 1.1 Å, B₃ at 1.7 Å", "SiC(0001)B is made neutral by a partly filled outer plane, and ends, before relaxing and in 4 cells of its face, in C₃, Si₄ at 0.6 Å, C₄ at 2.5 Å"], "other_endings": [], "bonding": "shortest distance across 1.59 Å (C–B, the film's atom first); contacts within 1.17 times their covalent radii and 0.7 Å of both atoms' shortest: C–B 9.7 per nm² at 1.59–1.62 Å", "structure": {"cell_A": [[5.972, 0.0, 0.0], [-2.986, 5.172, 0.0], [0.0, 0.0, 56.0]], "symbols": "B B B P B B B B B B P B B B B B B P B B B B B B P B B B B B B P B B B B B B P B B B B B B P B B B B B B P B B B B B B P B B B B B B P B B B C Si Si Si Si C C C C Si Si Si Si C C C C Si Si Si Si C C C C Si Si Si Si C C C C Si Si Si Si C C C C Si Si Si Si C C C C Si Si Si Si C C C C Si Si Si Si C C C C Si Si Si Si C C C", "substrate_atoms": 70, "positions_from_the_learned_potential_A": [[-0.0, 0.94, 7.22], [2.18, 4.71, 7.22], [-2.18, 4.71, 7.21], [2.98, 1.72, 7.37], [2.99, 3.47, 8.11], [1.47, 0.85, 8.11], [4.5, 0.85, 8.12], [-0.0, 1.65, 8.78], [1.56, 4.35, 8.77], [-1.56, 4.35, 8.77], [-0.0, 3.45, 9.32], [2.99, 4.09, 9.81], [0.93, 0.54, 9.81], [5.04, 0.54, 9.81], [2.99, 2.81, 10.97], [2.04, 1.18, 10.97], [3.93, 1.18, 10.97], [0.0, 3.45, 11.55], [2.99, 0.11, 12.02], [4.38, 2.53, 12.02], [1.59, 2.53, 12.02], [2.99, 3.33, 12.69], [1.59, 0.92, 12.69], [4.38, 0.92, 12.69], [0.0, -0.0, 13.21], [2.99, 0.64, 13.74], [3.92, 2.27, 13.74], [2.05, 2.27, 13.74], [0.0, 4.53, 14.91], [-0.94, 2.91, 14.91], [0.94, 2.91, 14.91], [0.0, -0.0, 15.44], [0.0, 1.84, 15.96], [1.39, 4.25, 15.96], [-1.39, 4.25, 15.96], [0.0, 5.06, 16.63], [-1.39, 2.64, 16.63], [1.39, 2.64, 16.63], [2.99, 1.72, 17.14], [0.0, 2.37, 17.68], [0.94, 3.99, 17.68], [-0.94, 3.99, 17.68], [0.0, 1.08, 18.84], [2.05, 4.63, 18.84], [-2.05, 4.63, 18.84], [2.99, 1.72, 19.38], [2.99, 3.56, 19.9], [1.39, 0.81, 19.9], [4.58, 0.81, 19.9], [0.0, 1.61, 20.57], [1.59, 4.37, 20.57], [-1.59, 4.37, 20.57], [-0.0, 3.45, 21.06], [2.99, 4.08, 21.61], [0.94, 0.54, 21.61], [5.03, 0.54, 21.61], [2.98, 2.8, 22.77], [2.05, 1.19, 22.77], [3.92, 1.19, 22.77], [-0.0, 3.45, 23.29], [2.98, 0.1, 23.82], [4.39, 2.54, 23.82], [1.58, 2.54, 23.82], [2.99, 3.36, 24.47], [1.57, 0.91, 24.47], [4.4, 0.91, 24.47], [5.97, 0.0, 24.95], [2.99, 0.68, 25.49], [3.89, 2.25, 25.49], [2.08, 2.25, 25.49], [-2.98, 5.17, 48.79], [-1.54, 4.34, 47.86], [1.55, 4.34, 47.87], [2.99, 1.72, 48.14], [0.0, 1.66, 47.87], [-2.98, 5.17, 47.04], [2.99, 0.02, 47.38], [1.51, 2.57, 47.38], [4.47, 2.57, 47.38], [-2.98, 5.17, 45.26], [2.99, 0.0, 45.43], [1.5, 2.58, 45.43], [4.48, 2.58, 45.43], [2.99, 3.42, 44.75], [0.01, 3.45, 44.79], [1.52, 0.87, 44.75], [4.47, 0.87, 44.75], [2.99, 3.44, 42.86], [0.0, 3.44, 42.86], [1.5, 0.86, 42.86], [4.48, 0.86, 42.86], [-2.98, 5.17, 42.21], [0.0, 5.17, 42.21], [1.5, 2.58, 42.21], [-1.49, 2.58, 42.21], [-2.98, 5.17, 40.33], [0.01, 5.17, 40.33], [1.5, 2.58, 40.33], [-1.49, 2.58, 40.33], [-1.49, 4.31, 39.68], [1.5, 4.31, 39.68], [2.99, 1.72, 39.68], [0.01, 1.72, 39.68], [-1.48, 4.31, 37.81], [1.5, 4.31, 37.81], [2.99, 1.72, 37.81], [0.01, 1.72, 37.81], [2.99, 3.45, 37.15], [0.01, 3.45, 37.15], [1.5, 0.86, 37.15], [4.49, 0.86, 37.15], [2.99, 3.45, 35.27], [0.01, 3.45, 35.27], [1.5, 0.86, 35.27], [4.49, 0.86, 35.27], [-1.49, 4.31, 34.62], [1.5, 4.31, 34.62], [2.99, 1.72, 34.62], [0.01, 1.72, 34.62], [-1.49, 4.31, 32.74], [1.5, 4.31, 32.74], [2.99, 1.72, 32.74], [0.01, 1.72, 32.74], [-2.98, 5.17, 32.1], [0.0, 5.17, 32.08], [1.49, 2.59, 32.08], [-1.48, 2.59, 32.08], [-2.98, 5.17, 30.24], [0.01, 5.15, 30.21], [1.48, 2.59, 30.21], [-1.47, 2.59, 30.21], [2.99, 3.45, 29.59], [0.0, 3.45, 29.48], [1.49, 0.86, 29.59], [4.49, 0.86, 29.59], [2.99, 3.43, 27.75], [0.0, 3.45, 27.53], [1.5, 0.86, 27.75], [4.49, 0.86, 27.74], [2.99, 0.03, 26.97], [1.52, 2.57, 26.98], [4.45, 2.57, 26.97]], "relaxed_positions_A": [[-0.0, 0.94, 7.22], [2.18, 4.71, 7.22], [-2.18, 4.71, 7.21], [2.98, 1.72, 7.37], [2.99, 3.47, 8.11], [1.47, 0.85, 8.11], [4.5, 0.85, 8.12], [-0.0, 1.65, 8.78], [1.56, 4.35, 8.77], [-1.56, 4.35, 8.77], [-0.0, 3.45, 9.32], [2.99, 4.09, 9.81], [0.93, 0.54, 9.81], [5.04, 0.54, 9.81], [2.99, 2.81, 10.97], [2.04, 1.18, 10.97], [3.93, 1.18, 10.97], [0.0, 3.45, 11.55], [2.99, 0.11, 12.02], [4.38, 2.53, 12.02], [1.59, 2.53, 12.02], [2.99, 3.33, 12.69], [1.59, 0.92, 12.69], [4.38, 0.92, 12.69], [0.0, 0.0, 13.21], [2.99, 0.64, 13.74], [3.92, 2.27, 13.74], [2.05, 2.27, 13.74], [0.0, 4.53, 14.91], [-0.94, 2.91, 14.91], [0.94, 2.91, 14.91], [0.0, 0.0, 15.44], [0.0, 1.84, 15.96], [1.39, 4.25, 15.96], [-1.39, 4.25, 15.96], [0.0, 5.06, 16.63], [-1.39, 2.64, 16.63], [1.39, 2.64, 16.63], [2.99, 1.72, 17.14], [0.0, 2.37, 17.68], [0.94, 3.99, 17.68], [-0.94, 3.99, 17.68], [0.0, 1.08, 18.84], [2.05, 4.63, 18.84], [-2.05, 4.63, 18.84], [2.99, 1.72, 19.38], [2.99, 3.56, 19.9], [1.39, 0.81, 19.9], [4.58, 0.81, 19.9], [0.0, 1.61, 20.57], [1.59, 4.37, 20.57], [-1.59, 4.37, 20.57], [0.0, 3.45, 21.07], [2.98, 4.09, 21.63], [0.93, 0.54, 21.63], [5.03, 0.55, 21.61], [2.98, 2.81, 22.8], [2.04, 1.18, 22.8], [3.9, 1.19, 22.76], [0.02, 3.44, 23.31], [2.99, 0.09, 23.82], [4.4, 2.54, 23.82], [1.59, 2.53, 23.88], [3.01, 3.36, 24.53], [1.58, 0.89, 24.53], [4.42, 0.89, 24.42], [5.95, 0.02, 25.07], [3.05, 0.64, 25.5], [3.96, 2.22, 25.5], [2.16, 2.2, 25.55], [-2.76, 5.04, 48.8], [-1.32, 4.21, 47.88], [1.77, 4.22, 47.88], [3.21, 1.6, 48.15], [0.22, 1.53, 47.88], [-2.76, 5.04, 47.06], [3.21, -0.11, 47.4], [1.73, 2.45, 47.4], [4.69, 2.45, 47.4], [-2.76, 5.04, 45.28], [3.21, -0.12, 45.45], [1.72, 2.45, 45.45], [4.7, 2.45, 45.45], [3.21, 3.3, 44.76], [0.22, 3.32, 44.81], [1.74, 0.74, 44.76], [4.69, 0.74, 44.76], [3.21, 3.32, 42.88], [0.22, 3.32, 42.88], [1.72, 0.73, 42.88], [4.7, 0.73, 42.88], [-2.76, 5.04, 42.23], [0.22, 5.04, 42.23], [1.72, 2.46, 42.23], [-1.27, 2.46, 42.23], [-2.76, 5.04, 40.35], [0.23, 5.04, 40.35], [1.72, 2.46, 40.35], [-1.27, 2.46, 40.35], [-1.27, 4.18, 39.7], [1.72, 4.18, 39.7], [3.21, 1.6, 39.7], [0.23, 1.6, 39.7], [-1.27, 4.18, 37.82], [1.72, 4.18, 37.82], [3.21, 1.6, 37.82], [0.23, 1.6, 37.82], [3.21, 3.32, 37.17], [0.23, 3.32, 37.17], [1.72, 0.73, 37.17], [4.71, 0.73, 37.17], [3.21, 3.32, 35.29], [0.23, 3.32, 35.29], [1.72, 0.73, 35.29], [4.71, 0.73, 35.29], [-1.27, 4.18, 34.63], [1.72, 4.18, 34.63], [3.21, 1.6, 34.63], [0.23, 1.6, 34.63], [-1.27, 4.18, 32.76], [1.72, 4.18, 32.76], [3.21, 1.6, 32.76], [0.22, 1.6, 32.76], [-2.76, 5.05, 32.12], [0.23, 5.04, 32.1], [1.71, 2.46, 32.11], [-1.26, 2.46, 32.1], [-2.76, 5.04, 30.26], [0.24, 5.03, 30.21], [1.69, 2.47, 30.23], [-1.25, 2.45, 30.21], [3.21, 3.31, 29.64], [0.21, 3.33, 29.5], [1.72, 0.74, 29.64], [4.72, 0.72, 29.55], [3.19, 3.34, 27.8], [0.16, 3.36, 27.52], [1.7, 0.74, 27.8], [4.75, 0.71, 27.62], [3.16, -0.06, 26.96], [1.69, 2.48, 27.05], [4.62, 2.47, 26.96]], "largest_force_eV_per_A": 0.048}, "notes_on_the_results": {"warnings": ["The slab of SiC carries a field, by which its levels are put 0.61 eV higher at the interface than in its middle. The values are less sure for that.", "Alone, the slab of SiC has states deep in its gap, as a face that isn't fully reconstructed does. Its bare levels, the dipole and the work may therefore be far from a real surface's, and so may the line-up where the crystals hardly bond."]}, "run_times": ["structure search with the learned potential PET-MAD and D3 (142 atoms): 469 s on 16 vCPUs (Intel Xeon).", "r²SCAN+rVV10 potentials and edges of a bulk crystal in our DFT code, 2 runs (12 to 14 atoms): 3 to 10 s each on 16 vCPUs (AMD EPYC).", "HSE06 band edges of a bulk crystal in our DFT code, 2 runs (12 to 14 atoms): 8 to 13 s each on 16 vCPUs (AMD EPYC, Intel Xeon).", "r²SCAN+rVV10 relaxation of a slab in our DFT code, 3 runs (70 to 142 atoms): 76 to 936 s each on 16 vCPUs (Intel Xeon).", "r²SCAN+rVV10 single point of a slab in our DFT code, 3 runs (70 to 142 atoms): 27 to 98 s each on 16 vCPUs (Intel Xeon)."]}